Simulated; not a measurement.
{"material": "amorphous Si₉₃Mg₇ oxynitride with 24% N", "family": "silicate, aluminate and oxynitride glasses", "design": {"Al": 0, "Mg": 7, "Sr": 0, "La": 0, "Y": 0, "Sc": 0, "Ta": 0, "Ti": 0, "nitrogen": 24}, "nominal_atomic_percent": {"Si": 34.15, "Mg": 2.57, "O": 48.09, "N": 15.19}, "method": "One small cell of this glass, which a learned potential quenched from the melt. r²SCAN in the DFT code relaxed the atoms without spin, in a cell whose volume the potential had set, and HSE06 was run on the result. A gap lies between a cell's highest filled and lowest empty levels at Γ, so tail and defect states count. The formation energy is from the elements' crystals and O₂ and N₂ molecules, with no correction. The quench is many orders of magnitude faster than any real melt's, and the glass has no hydrogen or pores, so a deposited film may be denser or lighter. This composition may crystallise, unmix or lose nitrogen when it is really melted.", "check_against_measurements": "None of these values has been checked against measurements.", "atoms_in_the_cell": {"Mg": 2, "N": 12, "O": 38, "Si": 27}, "shows_crystalline_order": false, "formation_energy_ev_per_atom": -2.385, "r2scan_gap_ev": 4.252, "hse06_gap_ev": 5.175, "relaxation": {"converged": true, "steps": 7, "energy_change_ev": -0.116, "largest_force_left_ev_per_angstrom": 0.046}, "structure_from_the_learned_potential": {"cubic_cell_side_angstrom": 10.141, "positions_angstrom": {"Mg": [[5.106, 7.611, 7.376], [0.18, 2.003, 0.528]], "N": [[8.884, 8.197, 8.179], [9.089, 0.86, 7.306], [4.834, 6.066, 4.791], [9.428, 7.025, 5.735], [6.874, 2.876, 8.004], [1.691, 6.014, 2.451], [2.044, 6.869, 5.089], [9.189, 6.366, 2.736], [6.803, 6.528, 6.894], [7.518, 5.643, 4.375], [5.255, 9.46, 0.942], [0.315, 4.686, 4.643]], "O": [[5.45, 8.779, 8.831], [2.885, 8.066, 0.883], [4.01, 2.678, 7.494], [7.352, 9.003, 6.011], [7.694, 0.107, 9.52], [5.773, 9.763, 3.899], [3.74, 7.673, 3.172], [10.123, 4.598, 0.759], [1.558, 3.582, 6.977], [9.946, 5.564, 8.4], [5.321, 1.101, 8.914], [7.379, 2.749, 2.729], [5.65, 4.007, 5.599], [0.543, 9.287, 5.57], [2.902, 4.307, 4.395], [0.236, 7.122, 0.227], [9.637, 1.557, 2.212], [7.773, 4.869, 9.618], [7.465, 0.136, 2.066], [5.875, 1.052, 6.208], [6.019, 3.169, 0.535], [9.377, 2.936, 9.067], [5.288, 4.947, 8.962], [6.766, 7.746, 2.513], [3.855, 7.088, 8.978], [9.073, 3.477, 6.541], [4.16, 8.403, 5.908], [6.736, 5.234, 1.859], [0.289, 0.103, 9.463], [1.2, 7.634, 7.645], [3.972, 5.749, 1.062], [4.964, 3.703, 3.026], [0.531, 1.899, 5.275], [1.985, 2.093, 9.249], [3.014, 9.724, 9.253], [1.674, 0.589, 7.227], [7.988, 0.92, 4.477], [2.777, 4.556, 9.068]], "Si": [[8.059, 7.646, 6.672], [3.721, 7.374, 4.8], [8.21, 1.344, 2.875], [4.006, 8.59, 9.926], [0.852, 7.717, 6.013], [6.312, 5.6, 5.588], [6.073, 10.041, 9.671], [4.529, 4.418, 4.429], [3.942, 5.574, 9.579], [6.272, 3.689, 2.061], [8.979, 9.853, 8.615], [0.36, 0.608, 6.249], [1.806, 0.484, 8.809], [0.23, 6.077, 1.542], [8.502, 2.469, 7.659], [0.401, 3.441, 5.821], [1.758, 5.452, 4.117], [9.198, 5.882, 4.473], [6.72, 0.109, 5.157], [2.623, 3.221, 8.144], [0.037, 7.156, 8.713], [6.211, 9.279, 2.368], [3.088, 6.869, 1.919], [9.325, 4.552, 9.471], [7.459, 6.322, 2.785], [6.485, 3.943, 9.306], [5.485, 1.931, 7.534]]}}, "structure_relaxed_by_dft": {"cubic_cell_side_angstrom": 10.141, "positions_angstrom": {"Mg": [[5.088, 7.613, 7.339], [0.172, 1.965, 0.522]], "N": [[8.899, 8.2, 8.17], [9.105, 0.871, 7.305], [4.811, 6.066, 4.86], [9.427, 7.019, 5.743], [6.881, 2.871, 8.026], [1.695, 6.013, 2.451], [2.049, 6.862, 5.088], [9.189, 6.394, 2.741], [6.798, 6.536, 6.892], [7.512, 5.654, 4.373], [5.249, 9.413, 0.924], [0.311, 4.68, 4.636]], "O": [[5.426, 8.792, 8.794], [2.876, 8.067, 0.879], [4.025, 2.677, 7.488], [7.371, 9.001, 6.011], [7.682, 0.107, 9.491], [5.772, 9.747, 3.909], [3.756, 7.633, 3.18], [10.098, 4.626, 0.77], [1.557, 3.549, 6.978], [9.948, 5.568, 8.404], [5.315, 1.111, 8.937], [7.391, 2.779, 2.765], [5.677, 3.994, 5.578], [0.541, 9.28, 5.573], [2.902, 4.293, 4.394], [0.251, 7.137, 0.222], [9.626, 1.555, 2.208], [7.771, 4.892, 9.598], [7.405, 0.188, 2.027], [5.904, 1.034, 6.232], [6.052, 3.173, 0.566], [9.385, 2.954, 9.076], [5.277, 4.923, 8.96], [6.761, 7.766, 2.531], [3.856, 7.069, 8.975], [9.073, 3.482, 6.534], [4.116, 8.442, 5.913], [6.749, 5.252, 1.843], [0.285, 0.112, 9.469], [1.222, 7.618, 7.648], [3.954, 5.748, 1.059], [4.967, 3.746, 3.028], [0.531, 1.889, 5.256], [1.993, 2.071, 9.261], [3.008, 9.706, 9.238], [1.675, 0.595, 7.22], [7.983, 0.901, 4.448], [2.778, 4.544, 9.057]], "Si": [[8.059, 7.639, 6.664], [3.724, 7.392, 4.815], [8.193, 1.357, 2.86], [4.012, 8.575, 9.921], [0.857, 7.707, 6.009], [6.311, 5.6, 5.596], [6.063, 10.016, 9.659], [4.532, 4.428, 4.442], [3.94, 5.562, 9.587], [6.289, 3.715, 2.091], [8.978, 9.853, 8.601], [0.374, 0.604, 6.232], [1.805, 0.469, 8.8], [0.231, 6.104, 1.553], [8.512, 2.47, 7.661], [0.4, 3.428, 5.812], [1.758, 5.445, 4.123], [9.19, 5.886, 4.47], [6.732, 0.094, 5.152], [2.628, 3.201, 8.147], [0.054, 7.156, 8.71], [6.194, 9.291, 2.371], [3.089, 6.876, 1.92], [9.322, 4.563, 9.486], [7.453, 6.342, 2.791], [6.489, 3.944, 9.336], [5.497, 1.916, 7.538]]}}, "run_times": ["a learned potential's quench at 7 K/ps in LAMMPS, 4 melts to a run, 4 runs (397 to 403 atoms): 3,642 to 3,719 s each on 4 vCPUs (AMD EPYC).", "a learned potential's quench of 6 small cells in LAMMPS (79 atoms): 256 s on 4 vCPUs (AMD EPYC).", "r²SCAN relaxation, 6 runs (79 atoms): 18 to 64 s each on 16 vCPUs (AMD EPYC, Intel Xeon).", "r²SCAN single point, 6 runs (79 atoms): 6 to 10 s each on 16 vCPUs (AMD EPYC).", "HSE06 single point, 6 runs (79 atoms): 22 to 113 s each on 16 vCPUs (AMD EPYC, Intel Xeon)."]}